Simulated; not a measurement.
{"material": "Pmn2₁ Cu₂ZnSiS₄(110) on Fm-3m SnF₃(100)", "family": "junctions of semiconductors and insulators", "design": {"substrate": "SnF3", "film": "Cu2ZnSiS4", "fit": 1}, "method": "One abrupt interface between two stoichiometric slabs in vacuum, at 0 K, with the film strained to the substrate. Indices are on the axes of each space group's standard setting. Each crystal was relaxed beforehand in r²SCAN+rVV10 in VASP. The learned potential PET-MAD ranked its faces and endings, and with D3 chose the arrangement, and but for magnetic metals and some other magnets set the film's thinning and inner displacements and each slab's far face, which DFT holds as they are. r²SCAN+rVV10 in our DFT code (PAW, 480 eV, dipole correction) relaxed up to 6 Å on each side of the interface, and the same atoms of each slab alone, for up to three pairs of endings. The values are those of the pair with the highest work of separation less the cost of its two cuts, which is the potential's less what the bare slabs gain in DFT. Band edges are those of the unstrained bulk crystals in HSE06, plus any spin–orbit shift from r²SCAN in VASP, lined up by the atoms' potentials in each slab's middle, and followed to the interface along any field there.", "check_against_measurements": {"summary": "The valence offsets were compared with published measurements on 103 pairs, whatever face was measured, and the conduction offsets on 40, many of them derived from measured gaps. They were 0.91 and 0.93 eV off (root mean square). Half of the valence offsets were within 0.38 eV, but 19 missed by over 1 eV, and the worst by 3.9 eV. Sorted afterwards, those with a face that is said to be made neutral by a partly filled plane, or with a warning of a field, did no better than predicting no change, and those with a gap of over 6 eV were about 1.2 eV off. The work and the dipole are unchecked. About a fifth of the library was added after this comparison: most of its magnets, ordered alloys and semimetals, every crystal of over 24 atoms, and those with Pr, Nd or a noble gas.", "properties": {"valence offset": {"bar": "missed, with a mean error in a change of 0.92 eV, against a bar of 0.35 and 1.76 for predicting no change", "least_change_taken_as_resolved": "0.95 eV"}, "conduction offset": {"bar": "missed, with a mean error in a change of 0.70 eV, against a bar of 0.35 and 1.42 for predicting no change", "least_change_taken_as_resolved": "0.95 eV"}}}, "known_limit": "Our DFT code often warns that a k-mesh, which is shifted off Γ, lacks the crystal's symmetry. For 107 bulk crystals with that warning, the HSE06 gaps were within 0.1 eV of VASP's. Its effect on the slabs is untested.", "warnings": ["Nothing tests how far the two crystals would react in time, or whether this interface could be grown. Other faces, endings or oxygen contents can give very different values."], "caution": "Some of these results are doubtful; see the notes after them.", "substrate": {"formula": "SnF3", "space_group": "Fm-3m", "lattice_lengths_A": [8.683, 8.683, 8.683], "face": "(100)", "cells_in_the_ending": 1, "outer_planes_before_relaxing": "F, Sn₂F₄ at 2.0 Å", "on_the_relaxed_bare_face": "each element's outermost atom lies at a depth of 0.0 Å for F and 1.7 Å for Sn", "hse06_gap_eV": 3.97, "r2scan_rvv10_gap_without_spin_orbit_coupling_eV": 3.2, "spin_orbit_coupling_included": true, "bare_ionisation_energy_eV": 8.16, "bare_electron_affinity_eV": 4.19}, "film": {"formula": "Cu2ZnSiS4", "space_group": "Pmn2_1", "lattice_lengths_A": [7.283, 6.384, 6.099], "face": "(110)", "cells_in_the_ending": 1, "outer_planes_before_relaxing": "ZnS, CuS at 0.4 Å, CuS at 1.1 Å, SiS at 1.6 Å", "on_the_relaxed_bare_face": "each element's outermost atom lies at a depth of 0.0 Å for S, 0.7 Å for Zn, 0.9 Å for Cu and 1.6 Å for Si", "note": "The lattice lengths are the unstrained crystal's, and the bare levels the strained film's.", "hse06_gap_eV": 2.7, "r2scan_rvv10_gap_without_spin_orbit_coupling_eV": 1.81, "spin_orbit_coupling_included": true, "bare_ionisation_energy_eV": 5.62, "bare_electron_affinity_eV": 2.92}, "fit": "2 cells of Cu₂ZnSiS₄(110) on 3 of SnF₃(100), with [001] along [011], in 113.1 Å² and 248 atoms; the film is strained by +0.7% and −4.9% in the plane and +2.3% along its normal", "values": {"valence_offset_eV": 2.45, "conduction_offset_eV": 1.18, "work_of_separation_J_per_m2": 0.3, "shortest_distance_across_A": 2.05, "interface_dipole_eV": -0.1, "alignment": "staggered (type II), with the lower conduction edge in SnF₃ and the higher valence edge in Cu₂ZnSiS₄"}, "standard_errors": {}, "definitions": {"valence_offset_eV": "The film's valence edge less the substrate's.", "conduction_offset_eV": "The film's conduction edge less the substrate's.", "work_of_separation_J_per_m2": "The energy to part the interface into two relaxed slabs, with the film still strained.", "shortest_distance_across_A": "The shortest distance between an atom of the substrate and one of the film.", "interface_dipole_eV": "How far joining raises the film's levels against the substrate's, from where a common vacuum level puts them."}, "search": ["the learned potential PET-MAD, with D3's dispersion, relaxed 32 placings, and has a work of separation of 0.34 J/m² for this one", "SnF₃ ends, before relaxing and in one cell of its face, in F, Sn₂F₄ at 2.0 Å", "Cu₂ZnSiS₄ ends, before relaxing and in one cell of its face, in ZnS, CuS at 0.4 Å, CuS at 1.1 Å, SiS at 1.6 Å"], "other_endings": [], "bonding": "shortest distance across 2.05 Å (Zn–F, the film's atom first); contacts within 1.17 times their covalent radii and 0.7 Å of both atoms' shortest: Zn–F 0.9 per nm² at 2.05 Å", "structure": {"cell_A": [[6.14, 0.0, 0.0], [0.0, 18.419, 0.0], [0.0, 0.0, 53.76]], "symbols": "F Sn Sn F F F F F F Sn Sn F F F F F F Sn Sn F F F F F F Sn Sn F F F F F F Sn Sn F F F F F F Sn Sn F F F F F F Sn Sn F F F F F F Sn Sn F F F F F F Sn Sn F F F F F F Sn Sn F F F F F F Sn Sn F F F F F F Sn Sn F F F F F F Sn Sn F F F F F F Sn Sn F F F F F F Sn Sn F F F F F Zn S Cu S Cu S Si S S Si S Cu S Cu S Zn Zn S Cu S Cu S Si S S Si S Cu S Cu S Zn Zn S Cu S Cu S Si S S Si S Cu S Cu S Zn Zn S Cu S Cu S Si S S Si S Cu S Cu S Zn Zn S Cu S Cu S Si S S Si S Cu S Cu S Zn Zn S Cu S Cu S Si S S Si S Cu S Cu S Zn Zn S Cu S Cu S Si S S Si S Cu S Cu S Zn Zn S Cu S Cu S Si S S Si S Cu S Cu S Zn", "substrate_atoms": 120, "positions_from_the_learned_potential_A": [[6.09, 6.34, 6.74], [6.13, 18.07, 8.57], [3.08, 2.63, 8.42], [4.72, 1.02, 9.07], [1.42, 4.4, 8.36], [4.71, 4.39, 8.4], [1.4, 1.03, 9.03], [0.01, 17.57, 10.49], [3.07, 3.05, 10.56], [3.07, 3.07, 12.59], [6.14, 0.0, 12.59], [1.67, 4.47, 12.59], [4.47, 1.67, 12.59], [1.67, 1.67, 12.59], [4.47, 4.47, 12.59], [3.07, 3.07, 14.58], [6.14, 0.0, 14.95], [0.0, 0.0, 16.94], [3.07, 3.07, 16.94], [4.74, 1.4, 16.94], [1.4, 4.74, 16.94], [4.74, 4.74, 16.94], [1.4, 1.4, 16.94], [0.0, 0.0, 18.92], [3.07, 3.07, 19.29], [3.07, 3.07, 21.28], [0.0, 0.0, 21.28], [1.67, 4.47, 21.28], [4.47, 1.67, 21.28], [1.67, 1.67, 21.28], [4.47, 4.47, 21.28], [3.08, 2.96, 23.28], [5.64, 17.84, 23.56], [6.01, 18.04, 25.48], [3.05, 2.7, 25.51], [4.73, 1.25, 25.43], [0.53, 4.55, 26.35], [4.28, 4.6, 25.08], [1.38, 0.82, 24.99], [0.24, 18.36, 27.34], [6.09, 12.48, 6.74], [6.13, 5.79, 8.57], [3.08, 8.77, 8.42], [4.72, 7.16, 9.07], [1.42, 10.54, 8.36], [4.71, 10.53, 8.4], [1.4, 7.17, 9.03], [0.01, 5.29, 10.49], [3.07, 9.19, 10.56], [3.07, 9.21, 12.59], [6.14, 6.14, 12.59], [1.67, 10.61, 12.59], [4.47, 7.81, 12.59], [1.67, 7.81, 12.59], [4.47, 10.61, 12.59], [3.07, 9.21, 14.58], [6.14, 6.14, 14.95], [0.0, 6.14, 16.94], [3.07, 9.21, 16.94], [4.74, 7.54, 16.94], [1.4, 10.88, 16.94], [4.74, 10.88, 16.94], [1.4, 7.54, 16.94], [0.0, 6.14, 18.92], [3.07, 9.21, 19.29], [3.07, 9.21, 21.28], [0.0, 6.14, 21.28], [1.67, 10.61, 21.28], [4.47, 7.81, 21.28], [1.67, 7.81, 21.28], [4.47, 10.61, 21.28], [3.03, 9.29, 23.31], [0.36, 5.33, 23.62], [5.73, 6.0, 25.3], [3.27, 8.86, 25.48], [4.67, 7.36, 24.27], [1.66, 10.64, 25.51], [4.98, 10.52, 25.77], [1.11, 7.24, 25.48], [4.72, 6.72, 26.81], [6.09, 0.2, 6.74], [6.13, 11.93, 8.57], [3.08, 14.91, 8.42], [4.72, 13.3, 9.07], [1.42, 16.68, 8.36], [4.71, 16.66, 8.4], [1.4, 13.31, 9.03], [0.01, 11.43, 10.49], [3.07, 15.33, 10.56], [3.07, 15.35, 12.59], [6.14, 12.28, 12.59], [1.67, 16.75, 12.59], [4.47, 13.95, 12.59], [1.67, 13.95, 12.59], [4.47, 16.75, 12.59], [3.07, 15.35, 14.58], [6.14, 12.28, 14.95], [0.0, 12.28, 16.94], [3.07, 15.35, 16.94], [4.74, 13.68, 16.94], [1.4, 17.02, 16.94], [4.74, 17.02, 16.94], [1.4, 13.68, 16.94], [0.0, 12.28, 18.92], [3.07, 15.35, 19.29], [3.07, 15.35, 21.28], [0.0, 12.28, 21.28], [1.67, 16.75, 21.28], [4.47, 13.95, 21.28], [1.67, 13.95, 21.28], [4.47, 16.75, 21.28], [3.09, 15.4, 23.3], [6.1, 11.08, 23.35], [0.15, 11.89, 25.12], [2.81, 14.9, 25.39], [4.83, 13.17, 24.82], [1.14, 16.44, 25.35], [4.5, 16.8, 25.79], [1.45, 13.26, 24.36], [0.64, 12.81, 26.8], [2.97, 11.47, 46.37], [0.85, 11.83, 47.02], [6.08, 10.04, 46.05], [3.99, 9.45, 46.43], [2.85, 5.72, 45.2], [0.8, 5.87, 45.93], [0.2, 13.14, 45.45], [4.17, 13.16, 45.48], [1.15, 9.0, 44.5], [3.29, 9.04, 44.46], [4.06, 7.12, 44.0], [0.2, 6.97, 44.06], [0.9, 12.55, 43.47], [3.18, 12.5, 43.51], [3.97, 10.41, 42.96], [0.17, 10.41, 42.94], [3.22, 6.53, 41.94], [0.92, 6.56, 41.96], [0.11, 13.7, 41.64], [4.0, 13.6, 41.57], [3.17, 9.77, 40.93], [0.92, 9.79, 40.81], [0.19, 7.83, 40.42], [4.19, 7.83, 40.35], [1.12, 13.06, 39.7], [3.25, 13.06, 39.63], [3.98, 11.1, 39.25], [0.1, 11.11, 39.13], [0.93, 7.28, 38.49], [3.18, 7.19, 38.41], [3.98, 14.31, 38.07], [0.16, 14.34, 38.04], [3.23, 10.55, 37.1], [0.91, 10.57, 37.07], [0.11, 8.49, 36.73], [4.0, 8.4, 36.66], [3.17, 13.77, 36.01], [0.92, 13.79, 35.9], [0.19, 11.83, 35.51], [4.19, 11.83, 35.44], [1.12, 7.85, 34.79], [3.25, 7.85, 34.72], [3.98, 5.89, 34.34], [0.1, 5.9, 34.22], [0.93, 11.35, 33.57], [3.17, 11.22, 33.49], [3.99, 9.14, 33.2], [0.16, 9.2, 33.22], [3.23, 14.52, 32.19], [0.94, 5.3, 32.18], [0.08, 12.47, 31.72], [3.95, 12.38, 31.68], [3.29, 8.71, 31.09], [1.01, 8.62, 31.17], [0.27, 6.68, 30.7], [4.28, 6.69, 30.63], [1.05, 11.77, 29.79], [3.21, 11.76, 29.73], [3.84, 9.83, 29.22], [5.9, 9.96, 29.93], [1.03, 6.39, 28.75], [3.1, 5.73, 29.01], [3.87, 13.07, 28.18], [6.09, 13.39, 28.62], [2.97, 2.26, 46.37], [0.85, 2.62, 47.02], [6.08, 0.83, 46.05], [3.99, 0.24, 46.43], [2.85, 14.93, 45.2], [0.8, 15.08, 45.93], [0.2, 3.93, 45.45], [4.17, 3.95, 45.48], [1.15, 18.21, 44.5], [3.29, 18.25, 44.46], [4.06, 16.33, 44.0], [0.2, 16.18, 44.06], [0.9, 3.34, 43.47], [3.18, 3.29, 43.51], [3.97, 1.2, 42.96], [0.17, 1.2, 42.94], [3.22, 15.74, 41.94], [0.92, 15.77, 41.96], [0.11, 4.49, 41.64], [4.0, 4.4, 41.57], [3.17, 0.56, 40.93], [0.92, 0.58, 40.81], [0.19, 17.04, 40.42], [4.19, 17.04, 40.35], [1.12, 3.85, 39.7], [3.25, 3.85, 39.63], [3.98, 1.89, 39.25], [0.1, 1.9, 39.13], [0.93, 16.49, 38.49], [3.18, 16.4, 38.41], [3.98, 5.1, 38.07], [0.16, 5.13, 38.04], [3.23, 1.34, 37.1], [0.91, 1.36, 37.07], [0.11, 17.7, 36.73], [4.0, 17.61, 36.66], [3.17, 4.56, 36.01], [0.92, 4.58, 35.9], [0.19, 2.62, 35.51], [4.19, 2.62, 35.44], [1.12, 17.06, 34.79], [3.25, 17.06, 34.72], [3.98, 15.1, 34.34], [0.1, 15.11, 34.22], [0.92, 2.13, 33.56], [3.17, 2.01, 33.48], [3.98, 18.33, 33.18], [0.17, 18.39, 33.18], [3.27, 5.3, 32.18], [0.89, 14.56, 32.16], [0.13, 3.23, 31.62], [3.99, 3.15, 31.66], [3.21, 17.94, 31.08], [0.93, 17.85, 31.07], [0.18, 15.91, 30.65], [4.18, 15.92, 30.61], [1.09, 2.64, 29.61], [3.27, 2.56, 29.7], [3.84, 0.62, 29.21], [5.98, 0.8, 29.66], [0.86, 15.47, 28.69], [2.96, 14.9, 29.05], [4.0, 3.89, 28.18], [0.12, 4.33, 28.4]], "relaxed_positions_A": [[6.09, 6.34, 6.74], [6.13, 18.07, 8.57], [3.08, 2.63, 8.42], [4.72, 1.02, 9.07], [1.42, 4.4, 8.36], [4.71, 4.39, 8.4], [1.4, 1.03, 9.03], [0.01, 17.57, 10.49], [3.07, 3.05, 10.56], [3.07, 3.07, 12.59], [6.14, 0.0, 12.59], [1.67, 4.47, 12.59], [4.47, 1.67, 12.59], [1.67, 1.67, 12.59], [4.47, 4.47, 12.59], [3.07, 3.07, 14.58], [6.14, 0.0, 14.95], [0.0, 0.0, 16.94], [3.07, 3.07, 16.94], [4.74, 1.4, 16.94], [1.4, 4.74, 16.94], [4.74, 4.74, 16.94], [1.4, 1.4, 16.94], [0.0, 0.0, 18.92], [3.07, 3.07, 19.29], [3.07, 3.07, 21.28], [0.0, 0.0, 21.28], [1.67, 4.47, 21.28], [4.47, 1.67, 21.28], [1.67, 1.67, 21.28], [4.47, 4.47, 21.28], [3.09, 2.97, 23.27], [5.66, 17.9, 23.49], [6.03, 18.07, 25.42], [3.09, 2.72, 25.53], [4.76, 1.29, 25.37], [0.53, 4.58, 26.27], [4.27, 4.61, 25.05], [1.39, 0.82, 24.92], [0.24, 18.35, 27.28], [6.09, 12.48, 6.74], [6.13, 5.79, 8.57], [3.08, 8.77, 8.42], [4.72, 7.16, 9.07], [1.42, 10.54, 8.36], [4.71, 10.53, 8.4], [1.4, 7.17, 9.03], [0.01, 5.29, 10.49], [3.07, 9.19, 10.56], [3.07, 9.21, 12.59], [6.14, 6.14, 12.59], [1.67, 10.61, 12.59], [4.47, 7.81, 12.59], [1.67, 7.81, 12.59], [4.47, 10.61, 12.59], [3.07, 9.21, 14.58], [6.14, 6.14, 14.95], [0.0, 6.14, 16.94], [3.07, 9.21, 16.94], [4.74, 7.54, 16.94], [1.4, 10.88, 16.94], [4.74, 10.88, 16.94], [1.4, 7.54, 16.94], [0.0, 6.14, 18.92], [3.07, 9.21, 19.29], [3.07, 9.21, 21.28], [0.0, 6.14, 21.28], [1.67, 10.61, 21.28], [4.47, 7.81, 21.28], [1.67, 7.81, 21.28], [4.47, 10.61, 21.28], [3.02, 9.29, 23.3], [0.27, 5.44, 23.55], [5.7, 6.04, 25.3], [3.24, 8.91, 25.48], [4.62, 7.41, 24.3], [1.64, 10.66, 25.41], [4.97, 10.55, 25.67], [1.08, 7.28, 25.43], [4.66, 6.74, 26.8], [6.09, 0.2, 6.74], [6.13, 11.93, 8.57], [3.08, 14.91, 8.42], [4.72, 13.3, 9.07], [1.42, 16.68, 8.36], [4.71, 16.66, 8.4], [1.4, 13.31, 9.03], [0.01, 11.43, 10.49], [3.07, 15.33, 10.56], [3.07, 15.35, 12.59], [6.14, 12.28, 12.59], [1.67, 16.75, 12.59], [4.47, 13.95, 12.59], [1.67, 13.95, 12.59], [4.47, 16.75, 12.59], [3.07, 15.35, 14.58], [6.14, 12.28, 14.95], [0.0, 12.28, 16.94], [3.07, 15.35, 16.94], [4.74, 13.68, 16.94], [1.4, 17.02, 16.94], [4.74, 17.02, 16.94], [1.4, 13.68, 16.94], [0.0, 12.28, 18.92], [3.07, 15.35, 19.29], [3.07, 15.35, 21.28], [0.0, 12.28, 21.28], [1.67, 16.75, 21.28], [4.47, 13.95, 21.28], [1.67, 13.95, 21.28], [4.47, 16.75, 21.28], [3.09, 15.39, 23.29], [6.1, 11.2, 23.31], [0.15, 11.94, 25.11], [2.8, 14.95, 25.39], [4.83, 13.22, 24.81], [1.14, 16.45, 25.25], [4.5, 16.82, 25.68], [1.45, 13.32, 24.36], [0.67, 12.8, 26.79], [2.98, 11.47, 46.33], [0.85, 11.84, 46.98], [6.09, 10.05, 46.0], [3.99, 9.45, 46.39], [2.85, 5.72, 45.16], [0.81, 5.87, 45.89], [0.2, 13.15, 45.41], [4.18, 13.17, 45.44], [1.16, 9.01, 44.46], [3.3, 9.04, 44.41], [4.07, 7.12, 43.96], [0.21, 6.97, 44.02], [0.91, 12.55, 43.43], [3.18, 12.5, 43.47], [3.98, 10.41, 42.92], [0.18, 10.41, 42.9], [3.23, 6.53, 41.9], [0.93, 6.56, 41.92], [0.11, 13.7, 41.6], [4.01, 13.61, 41.53], [3.17, 9.77, 40.88], [0.93, 9.79, 40.77], [0.19, 7.83, 40.38], [4.2, 7.83, 40.31], [1.13, 13.06, 39.66], [3.26, 13.06, 39.59], [3.99, 11.1, 39.21], [0.11, 11.11, 39.09], [0.94, 7.28, 38.45], [3.19, 7.19, 38.37], [3.98, 14.32, 38.03], [0.17, 14.34, 38.0], [3.24, 10.56, 37.06], [0.91, 10.58, 37.03], [0.11, 8.49, 36.69], [4.01, 8.4, 36.62], [3.17, 13.77, 35.97], [0.93, 13.79, 35.85], [0.19, 11.83, 35.47], [4.2, 11.83, 35.39], [1.13, 7.85, 34.75], [3.26, 7.85, 34.68], [3.99, 5.89, 34.3], [0.11, 5.91, 34.18], [0.93, 11.34, 33.52], [3.17, 11.23, 33.45], [3.98, 9.13, 33.14], [0.15, 9.19, 33.2], [3.22, 14.53, 32.16], [0.93, 5.29, 32.13], [0.07, 12.46, 31.68], [3.96, 12.38, 31.64], [3.26, 8.66, 31.04], [0.99, 8.61, 31.13], [0.27, 6.68, 30.66], [4.27, 6.66, 30.56], [1.07, 11.77, 29.75], [3.23, 11.76, 29.7], [3.86, 9.83, 29.18], [5.92, 9.97, 29.87], [1.02, 6.38, 28.69], [3.13, 5.76, 28.87], [3.89, 13.06, 28.12], [6.09, 13.39, 28.62], [2.98, 2.26, 46.33], [0.85, 2.63, 46.98], [6.09, 0.84, 46.0], [3.99, 0.24, 46.39], [2.85, 14.93, 45.16], [0.81, 15.08, 45.89], [0.2, 3.94, 45.41], [4.18, 3.96, 45.44], [1.16, 18.21, 44.46], [3.3, 18.25, 44.41], [4.07, 16.33, 43.96], [0.21, 16.18, 44.02], [0.91, 3.34, 43.43], [3.18, 3.29, 43.47], [3.98, 1.2, 42.92], [0.18, 1.2, 42.9], [3.23, 15.74, 41.9], [0.93, 15.77, 41.92], [0.11, 4.49, 41.6], [4.01, 4.4, 41.53], [3.17, 0.56, 40.88], [0.93, 0.58, 40.77], [0.19, 17.04, 40.38], [4.2, 17.04, 40.31], [1.13, 3.85, 39.66], [3.26, 3.85, 39.59], [3.99, 1.89, 39.21], [0.11, 1.9, 39.09], [0.94, 16.49, 38.45], [3.19, 16.4, 38.37], [3.98, 5.11, 38.03], [0.17, 5.13, 38.0], [3.24, 1.35, 37.06], [0.91, 1.37, 37.03], [0.11, 17.7, 36.69], [4.01, 17.61, 36.62], [3.17, 4.56, 35.97], [0.93, 4.58, 35.85], [0.19, 2.62, 35.47], [4.2, 2.62, 35.39], [1.13, 17.06, 34.75], [3.26, 17.06, 34.68], [3.99, 15.1, 34.3], [0.11, 15.12, 34.18], [0.93, 2.12, 33.51], [3.18, 2.02, 33.44], [3.98, 18.33, 33.13], [0.15, 18.39, 33.16], [3.26, 5.31, 32.15], [0.88, 14.56, 32.11], [0.12, 3.21, 31.57], [4.0, 3.16, 31.62], [3.19, 17.9, 31.03], [0.92, 17.85, 31.04], [0.18, 15.91, 30.61], [4.17, 15.9, 30.55], [1.12, 2.64, 29.56], [3.29, 2.55, 29.67], [3.86, 0.62, 29.17], [6.0, 0.81, 29.64], [0.85, 15.48, 28.64], [2.96, 14.91, 28.95], [4.02, 3.87, 28.11], [0.14, 4.32, 28.38]], "largest_force_eV_per_A": 0.048}, "notes_on_the_results": {"warnings": ["The joined cell has rearranged, moving an atom of F in SnF₃ by 1.8 Å, and another search could end elsewhere."]}, "run_times": ["structure search with the learned potential PET-MAD and D3 (248 atoms): 927 s on 16 vCPUs (AMD EPYC).", "r²SCAN+rVV10 potentials and edges of a bulk crystal in our DFT code, 2 runs (8 to 16 atoms): 5 to 27 s each on 16 vCPUs (AMD EPYC).", "HSE06 band edges of a bulk crystal in our DFT code, 2 runs (8 to 16 atoms): 7 to 15 s each on 16 vCPUs (AMD EPYC).", "r²SCAN+rVV10 relaxation of a slab in our DFT code (248 atoms): 1,216 s on 60 vCPUs (Intel Xeon).", "r²SCAN+rVV10 single point of a slab in our DFT code (248 atoms): 330 s on 60 vCPUs (Intel Xeon).", "r²SCAN+rVV10 relaxation of a slab in our DFT code, 2 runs (120 to 128 atoms): 173 to 241 s each on 16 vCPUs (AMD EPYC, Intel Xeon).", "r²SCAN+rVV10 single point of a slab in our DFT code, 2 runs (120 to 128 atoms): 129 to 133 s each on 16 vCPUs (AMD EPYC, Intel Xeon)."]}